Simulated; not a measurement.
{"formula": "GdAt2Cl", "space_group": "C2/m", "property": "orbital make-up of the electronic states", "method": {"name": "r²SCAN+rVV10, with Löwdin's projections of the states", "program": "our DFT code", "known_error": "In our tests on 61 crystals, our DFT code and VASP agreed within 0.05 eV on a centre and 1 point on a share nine times in ten, but another choice of orbitals often changes a share by 10 to 60% of itself, and typically moves a centre by 0.1 eV, or by 0.3 for an early metal's d and 0.7 for a metal's p."}, "notes": ["Our DFT code projects the states on free atoms' orbitals, made orthogonal by Löwdin's method, and our own script averages over energy, so counts and shares are approximate.", "A shell's centre is the mean energy of the middle 80% of its filled states, over all its element's atoms, and its marks are the means around their 10% and 90% points. Its count includes its share of the bonds, so a formally empty shell has one too.", "r²SCAN puts Gd's filled 4f states about 3 eV too high, and its empty ones too low.", "Energies are from the valence-band top, and states are counted down to −12 eV, or −17 for Gd 5d, At 6p and Cl 3p. A shell may have gaps between its marks, so its centre is a mean and needn't be a level. Weight in a distant band can pull a mark far out, and the centre too.", "The shares of the highest filled and the lowest empty state are means over any states that are degenerate with them. Those within 0.3 eV can differ, since a flatter band nearby can outweigh that state.", "The rest of the states lies in shells that aren't named, such as most elements' outer s, or in no orbital, as between the atoms. Most metals' empty p shells aren't projected on, so their neighbours' counts and shares take in part of that weight.", "The d shell of Gd is wide enough to take in part of the neighbours' states, so its weight in the filled states can be too high.", "These states are calculated without spin–orbit coupling, which would split At 6p and Gd 4f.", "The remaining notes are on the crystal's structure and ground state.", "Nearly all the compounds of At from which the hull is built are copies of like elements' compounds, so a missing competing phase is likelier than usual.", "Spin–orbit coupling, left out unless a result names it, is strong in At. In our r²SCAN tests it raised four astatides' formation energies by 0.2 eV per At atom, lowered KAtF₄'s by as much, and narrowed the astatides' gaps by up to 0.9 eV.", "The gap in r²SCAN+rVV10 is typically 20 to 30% too narrow, by our tests.", "With spin–orbit coupling a gap in r²SCAN+rVV10 is usually too narrow, so it needn't be nearer the real one than the gap without.", "r²SCAN+rVV10 can choose the wrong magnetic order, or give one to a crystal that really has none."], "values": {"filled_shells": {"Gd 5d": {"electrons_per_atom": 1.7, "centre_eV": null, "lower_mark_eV": null, "upper_mark_eV": -1.0}, "Gd 4f": {"electrons_per_atom": 7.1, "centre_eV": -4.99, "lower_mark_eV": -5.0, "upper_mark_eV": -4.9}, "At 6p": {"electrons_per_atom": 5.2, "centre_eV": -1.45, "lower_mark_eV": -2.6, "upper_mark_eV": -0.5}, "Cl 3p": {"electrons_per_atom": 5.4, "centre_eV": -3.41, "lower_mark_eV": -4.0, "upper_mark_eV": -2.3}}, "shares_within_0.3_eV_of_the_valence_band_top_percent": {"At 6p": 93, "Gd 5d": 4, "Gd 4f": 1, "Cl 3p": 1, "the rest": 1}, "shares_within_0.3_eV_of_the_conduction_band_bottom_percent": {"Gd 4f": 97, "Gd 5d": 1, "At 6p": 1, "the rest": 1}, "shares_of_the_highest_filled_state_percent": {"At 6p": 93, "Gd 5d": 3, "Gd 4f": 2, "Cl 3p": 1, "the rest": 1}, "shares_of_the_lowest_empty_state_percent": {"Gd 4f": 96, "Gd 5d": 2, "the rest": 1}}, "structure": {"cell": {"a": 7.669, "b": 12.645, "c": 7.481, "beta": 108.51}, "sites": [["Gd", "4g", 0, 0.1597, 0], ["At", "8j", 0.2509, 0.1664, 0.7406], ["Cl", "4i", 0.1895, 0, 0.209]], "relaxed_in": "r²SCAN+rVV10", "starting_structure": "a guess, made by putting other elements into another crystal's structure, with its cell estimated from like compounds, by learned potentials and a fit to DFT's volumes"}, "ground_state": {"method": "r²SCAN+rVV10", "program": "our DFT code", "energy_above_hull_meV_per_atom": 45, "magnetic_order": "antiferromagnetic"}, "notes_on_the_results": {"notes": ["Part of Gd 5d lies far down, among the s bands, which pull its lower mark down to −12.1 eV, and can pull its centre too, which comes out at −3.15 eV, so neither is given as a value."]}, "run_times": {"this_property": ["Our DFT code, r²SCAN+rVV10 single point with density of states (8 atoms, 4×4×4 k-mesh, 648-point k-mesh for the density of states, spin-polarised): 3.8 min on 16 vCPUs (Intel Xeon)."]}}